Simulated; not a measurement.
{"property": "how strain changes a point defect's energies", "host": "α-quartz", "formula": "SiO2", "defect": "S on a site of O paired with an interstitial Na", "symbol": "S_O–Na_i", "method": "Plane-wave PAW DFT, in a supercell of 144 sites with one k-point away from Γ, Gaussian smearing of 0.01 eV and no symmetry, at 0 K and without vibrations, dispersion or spin–orbit coupling. Each charge starts from its own lowest site, structure and spin, which a search of many sites, rebonded shapes and random moves had found in r²SCAN and HSE06, without strain and with an older build. HSE06 relaxed the atoms to 0.005 eV/Å without strain, and to 0.01 at each strain of the series. DD-r²SCAN and r²SCAN each moved the atoms again, without strain. Each method has its own lattice and elastic constants, and its cutoff's middle is 510 eV in HSE06, 570 eV in DD-r²SCAN and 570 eV in r²SCAN. DD-r²SCAN is a dielectric-dependent global hybrid on r²SCAN, whose 41.7% of exact exchange is the inverse of r²SCAN's optical permittivity. G₀W₀ gives only the slope of the host's gap, on r²SCAN's orbitals and lattice and among 4×4×2 k-points, and warned that its gap or screening isn't converged. Each relaxed cell was searched for lower electronic states, with an open shell's net spin held. A strained one starts from the unstrained structure and magnetic order, so another form may come lower under strain. Dipoles come from the stress less the perfect supercell's, averaged over the defect's own symmetry. Charged formation energies have Kumagai and Oba's correction, with r²SCAN's static permittivity and its slope in the strain. Their dipoles take the band edge's own slope, in place of the program's estimated offset.", "known_error": "Against measurements, and as a share of their mean size, HSE06 missed the volumes of 12 dopants in Si, Ge, GaAs and diamond by 20% on average, the pressure shifts of 16 levels in Si, Ge, GaAs and InP by 19%, and the traceless dipoles of 6 defects in Si and diamond by 26%, with every clear sign right. Most of those levels' shifts are largely the band's own. No other host was checked, and so no oxide or nitride.", "definitions": "Strain and stress are positive in tension. The conventional cell's a lies along x and its b in the plane of x and y, and tensors are listed as xx, yy, zz, yz, xz and xy. The elastic dipole is minus the formation energy's slope in the strain, with the atoms' chemical potentials fixed. The relaxation volume is that energy's slope in the pressure, where 1 Å³ is 6.24 meV/GPa. It's the crystal's change of volume at a fixed number of sites. An atom's listed neighbours are only its nearest, and may leave out bonds that are over about a tenth longer. A charged defect's values depend on where its electrons go, and have the Fermi level tied to the valence band's top unless they name the conduction band. Where a strain splits either edge, dipoles and slopes take its mean, while the series takes the highest valence state and the lowest conduction one. Under biaxial strain the crystal is a film on the named plane with a free face, and under uniaxial stress a bar along the named direction with free sides, both by linear elasticity. Slopes are for the printed orientation under each equivalent plane or direction. The series takes at each sign the one that lowers the energy most, as if the defect could turn. Each charge is oriented and turned by itself, so the difference of two charges' printed slopes needn't be a level's. The values hold only for the printed form and its copies under the host's symmetry. Any form on an unlike site or along an unlike bond wasn't strained, though it can lie close in energy and have slopes of the other sign.", "notes": ["In this host relaxation volumes, and the slopes that follow from them, can depend on the supercell's size. In r²SCAN a larger supercell changed 5 of 14 tested states' relaxation volumes in this host by 12 to 26%.", "A charged state's volume from the pressure series' energies is rough in this host. A level that involves a strongly relaxed state can depend on the cell. ", "By the search it can also take the charge +3, at which it wasn't strained.", "All the methods share a supercell and k-point that needn't have the host's symmetry. Where an unpaired electron has nearly equal orbitals to choose from, that can pick one or turn the dipole.", "At a biaxial strain of -2% in HSE06, the charge 0 may have changed its form, as an atom moved 0.61 Å.", "In HSE06 even the far atoms around the charge -1 moved by a mean 0.11 Å, so its dipole probably depends on the supercell."], "host_crystal": {"space_group": "P3_221", "a_b_c_Å": {"HSE06": [4.982, 4.982, 5.467], "DD-r²SCAN": [4.904, 4.904, 5.392], "r²SCAN": [4.919, 4.919, 5.416]}, "volume_per_atom_Å3": {"HSE06": 13.06, "DD-r²SCAN": 12.48, "r²SCAN": 12.61}, "bulk_modulus_GPa": {"HSE06": 32, "DD-r²SCAN": 36, "r²SCAN": 38}, "elastic_constants_in_HSE06_GPa": {"C11": 87, "C12": -3, "C13": 7, "C14": 20, "C24": -20, "C33": 94, "C44": 55, "C56": 20, "C66": 45}, "band_gap_eV": {"HSE06": 7.7, "DD-r²SCAN": 10.63, "r²SCAN": 6.61}, "gap_under_pressure_meV_per_GPa": {"HSE06": 105.0, "DD-r²SCAN": 129.0, "r²SCAN": 93.1, "G₀W₀": 77.2}, "dipole_to_add_per_unit_charge_for_the_conduction_band_in_HSE06_eV": [3.5, 3.5, 3.0, 0.0, 0.0, 0.0]}, "states": [{"charge": 0, "net_spin_μB": 1, "structure_in_HSE06": {"point_group_within_0.04_Å": "1", "in_words": "One S has 1 Si at 2.07 Å, 1 Si at 2.24 Å and 1 Na at 2.72 Å, and lies 0.56 Å from a site of O, which in the perfect crystal has 2 neighbours at a mean 1.61 Å. One Na lies between the sites, with 5 O at 2.19 to 2.54 Å, 1 S at 2.72 Å and 3 Si at 2.85 to 2.91 Å. One O lies between the sites, with 2 Si at 1.59 to 1.74 Å. A site of O, which in the perfect crystal has 2 neighbours at a mean 1.61 Å, is empty, with 1 Si at 1.37 Å and 1 Si at 1.83 Å from its middle. In all, the count of empty sites is 1, and that of guests and atoms off their own sites 4. The host's other largest moves are Si by 0.64 Å, O by 0.60 Å, O by 0.47 Å and O by 0.41 Å. The largest moments, in μB, are 0.57 on Si, 0.12 on O and 0.10 on O.", "nearest_atoms_Å": ["S -0.53 0.28 1.97", "O 1.06 -0.15 -0.43", "O -1.30 -0.81 -0.67", "Na -0.93 1.35 -0.50", "Si -0.03 -1.23 0.39", "Si 2.33 -0.22 -1.38", "Si -2.75 -0.77 -1.31", "Si 0.90 1.69 2.48", "O -1.27 3.55 -0.15", "O 0.06 2.66 -2.17", "O -2.97 0.76 -1.88", "O 2.19 1.06 -2.37", "O -0.92 -2.43 1.20", "Si -0.13 3.99 -1.24", "O 1.50 2.48 -4.42"]}, "Bader_charges_and_volumes_in_HSE06": "S -1.43 e and 28.1 Å³; Na +0.88 e and 7.9 Å³; O -1.69 e and 16.3 Å³; the perfect host's O -1.68 e and 18.2 Å³; the perfect host's Si +3.35 e and 2.7 Å³", "elastic_dipole_eV": {"HSE06": [5.9, 10.7, 7.0, -2.5, 3.1, 5.9], "DD-r²SCAN": [7.6, 12.1, 8.4, -2.1, 2.9, 4.9], "r²SCAN": [8.2, 12.6, 8.8, -1.6, 2.2, 3.9]}, "relaxation_volume_Å3": {"HSE06": 39.6, "DD-r²SCAN": 42.0, "r²SCAN": 42.0}, "slopes_of_the_formation_energy": {"meV_per_%_of_biaxial_strain": {"(0 0 1)": {"HSE06": -155, "DD-r²SCAN": -184, "r²SCAN": -188}}, "meV_per_%_of_strain_under_uniaxial_stress": {"[1 0 0]": {"HSE06": -58, "DD-r²SCAN": -61, "r²SCAN": -59}, "[1 1 0]": {"HSE06": -125, "DD-r²SCAN": -125, "r²SCAN": -121}, "[0 1 0]": {"HSE06": -39, "DD-r²SCAN": -49, "r²SCAN": -56}}}}, {"charge": -1, "net_spin_μB": 0, "structure_in_HSE06": {"point_group_within_0.1_Å": "1", "in_words": "One Na lies between the sites, with 1 O at 2.28 Å, 2 O at 2.45 to 2.48 Å, 1 S at 2.54 Å, 2 O at 2.64 to 2.71 Å and 3 Si at 2.97 to 3.05 Å. One S has 1 Si at 1.99 Å and 1 Na at 2.54 Å, and lies 0.67 Å from a site of O, which in the perfect crystal has 2 neighbours at a mean 1.61 Å. One Si lies between the sites, with 3 O at 1.63 to 1.70 Å and 1 Si at 2.48 Å. A site of O, which in the perfect crystal has 2 neighbours at a mean 1.61 Å, is empty, with 1 Si at 1.84 Å from its middle. A site of Si, which in the perfect crystal has 4 neighbours at a mean 1.61 Å, is empty, with 2 O at 1.73 to 1.87 Å and 1 S at 1.96 Å from its middle. A site of O, which in the perfect crystal has 2 neighbours at a mean 1.61 Å, is empty, with 1 Si at 1.27 Å and 1 Si at 1.85 Å from its middle. In all, the count of empty sites is 4, and that of guests and atoms off their own sites 6. The host's other largest moves are O by 0.71 Å, O by 0.59 Å, O by 0.56 Å and O by 0.54 Å.", "nearest_atoms_Å": ["Si 0.90 -0.56 0.89", "O -0.15 0.62 0.26", "Na 0.52 2.75 0.72", "S 0.48 2.20 3.20", "O -1.70 -1.93 -3.34", "O -0.12 -2.18 -1.32", "Si -0.80 -1.13 -2.28", "Si 0.86 -2.82 -0.12", "Si -1.63 -3.39 -4.00", "Si -1.64 0.84 -0.27", "O 0.45 -0.68 2.45", "O 2.29 0.36 0.89", "Si 2.04 3.35 3.64", "O -1.75 2.42 -0.72", "O -1.84 -0.12 -1.54", "O -0.23 5.08 0.95", "O 2.71 2.45 -0.72", "O 1.00 4.31 -1.14", "O -2.63 -3.33 -5.24", "Si 1.98 3.26 -1.91"]}, "Bader_charges_and_volumes_in_HSE06": "Na +0.88 e and 8.5 Å³; S -1.45 e and 32.1 Å³; Si +1.97 e and 10.2 Å³", "elastic_dipole_eV": {"HSE06": [8.6, 6.6, 10.9, 2.4, 3.2, 5.2], "DD-r²SCAN": [9.4, 8.5, 12.2, 2.6, 3.2, 4.9], "r²SCAN": [9.6, 9.0, 12.7, 2.5, 3.0, 4.2]}, "relaxation_volume_Å3": {"HSE06": 42.9, "DD-r²SCAN": 43.9, "r²SCAN": 43.0}, "relaxation_volume_with_the_Fermi_level_at_the_conduction_band_Å3": {"HSE06": 26.0, "DD-r²SCAN": 23.2, "r²SCAN": 28.1}, "slopes_of_the_formation_energy": {"meV_per_%_of_biaxial_strain": {"(0 0 1)": {"HSE06": -136, "DD-r²SCAN": -159, "r²SCAN": -157}}, "meV_per_%_of_strain_under_uniaxial_stress": {"[1 0 0]": {"HSE06": -67, "DD-r²SCAN": -62, "r²SCAN": -60}, "[1 1 0]": {"HSE06": -100, "DD-r²SCAN": -108, "r²SCAN": -102}, "[0 1 0]": {"HSE06": -28, "DD-r²SCAN": -33, "r²SCAN": -34}}}}], "levels": [{"transition": "(0/-1)", "above_the_valence_band_eV": {"HSE06": 5.5, "DD-r²SCAN": 7.46, "r²SCAN": 4.71}, "growth_of_its_distance_from_the_valence_band_meV_per_GPa": {"HSE06": 20, "DD-r²SCAN": 12, "r²SCAN": 6}, "growth_of_its_distance_from_the_conduction_band_meV_per_GPa": {"HSE06": 85, "DD-r²SCAN": 117, "r²SCAN": 87}}], "agreement_of_the_methods": "Each of the defect's volumes and slopes has 3 methods. Of the 13 that aren't close to zero, they agree on every sign, and their range is a median 14% of the largest size. They agree on the order of the charges' volumes.", "series_in_HSE06": {"hydrostatic_pressure": {"volume_change_%": [-1.5, 0.0, 1.5], "pressure_GPa": [0.52, 0.0, -0.45], "band_gap_eV": [7.754, 7.702, 7.649], "charge_0": {"change_in_formation_energy_meV": [124, 0, -111], "mean_distance_from_S_to_its_2_nearest_Si_Å": [2.156, 2.158, 2.161], "mean_distance_from_Na_to_its_3_nearest_O_Å": [2.256, 2.263, 2.27]}, "charge_-1": {"change_in_formation_energy_meV": [136, 0, -128], "mean_distance_from_Na_to_its_3_nearest_O_Å": [2.4, 2.403, 2.402], "mean_distance_from_S_to_its_1_nearest_Si_Å": [1.988, 1.989, 1.991]}, "(0/-1)_above_the_valence_band_eV": [5.512, 5.5, 5.483]}, "biaxial_strain_on_(0 0 1)": {"strain_%": [-2.0, -1.0, 0.0, 1.0, 2.0], "stress_GPa": [-1.82, -0.88, 0.0, 0.78, 1.53], "volume_change_per_unit_strain": 1.85, "band_gap_eV": [7.834, 7.768, 7.702, 7.633, 7.55], "rise_of_the_valence_top_beyond_its_mean_slope_meV": [-1, -1, 0, 4, 21], "charge_0": {"change_in_formation_energy_meV": [342, 164, 0, -143, -262], "mean_distance_from_S_to_its_2_nearest_Si_Å": [2.156, 2.155, 2.158, 2.163, 2.167], "mean_distance_from_Na_to_its_3_nearest_O_Å": [2.282, 2.255, 2.263, 2.271, 2.274]}, "charge_-1": {"change_in_formation_energy_meV": [295, 143, 0, -138, -272], "mean_distance_from_Na_to_its_3_nearest_O_Å": [2.417, 2.415, 2.403, 2.393, 2.382], "mean_distance_from_S_to_its_1_nearest_Si_Å": [1.984, 1.987, 1.989, 1.992, 1.993]}, "(0/-1)_above_the_valence_band_eV": [5.453, 5.48, 5.5, 5.505, 5.49]}, "uniaxial_stress_along_[1 0 0]_unless_another_is_named": {"strain_%": [-1.0, 0.0, 1.0], "stress_GPa": [-0.8, 0.0, 0.8], "volume_change_per_unit_strain": 0.89, "band_gap_eV": [7.733, 7.702, 7.657], "rise_of_the_valence_top_beyond_its_mean_slope_meV": [0, 0, 13], "charge_0": {"direction": ["[0 1 0]", null, "[1 1 0]"], "change_in_formation_energy_meV": [46, 0, -125], "mean_distance_from_S_to_its_2_nearest_Si_Å": [2.156, 2.158, 2.161], "mean_distance_from_Na_to_its_3_nearest_O_Å": [2.261, 2.263, 2.27]}, "charge_-1": {"direction": ["[0 1 0]", null, "[1 1 0]"], "change_in_formation_energy_meV": [38, 0, -117], "mean_distance_from_Na_to_its_3_nearest_O_Å": [2.405, 2.403, 2.399], "mean_distance_from_S_to_its_1_nearest_Si_Å": [1.989, 1.989, 1.992]}, "(0/-1)_above_the_valence_band_eV": [5.492, 5.5, 5.509]}}, "run_times": ["HSE06 relaxation and search for lower states of the perfect supercell, in the DFT code (144 atoms): 24 s on one H200.", "HSE06 relaxation and search for lower states, in the DFT code, 2 runs (145 atoms): 29 to 32 s each on one H100.", "HSE06 relaxations and searches for lower states under strain of the perfect supercell, in the DFT code, 2 runs (144 atoms): 36 to 37 s each on one H100.", "HSE06 relaxations and searches for lower states under strain of the perfect supercell, in the DFT code, 2 runs (144 atoms): 38 to 68 s each on one H200.", "HSE06 relaxations and searches for lower states under strain, in the DFT code, 2 runs (145 atoms): 163 to 170 s each on one H100.", "DD-r²SCAN relaxation and search for lower states of the perfect supercell, in the DFT code (144 atoms): 47 s on one H200.", "DD-r²SCAN relaxation and search for lower states, in the DFT code, 2 runs (145 atoms): 40 to 54 s each on one H100.", "r²SCAN relaxation and search for lower states of the perfect supercell, in the DFT code (144 atoms): 97 s on 8 vCPUs (AMD EPYC).", "r²SCAN relaxation and search for lower states, in the DFT code, 2 runs (145 atoms): 173 to 263 s each on 8 vCPUs (AMD EPYC 9755)."]}